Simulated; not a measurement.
{"formula": "LaMn5P3", "space_group": "Cmcm", "property": "plasma frequency and Fermi velocity", "method": {"name": "r²SCAN", "program": "The DFT code and BoltzTraP2 26.3.1", "known_error": "In our tests on 28 metals, its plasma frequencies missed the measured ones by 13% in the median and were mostly too high, most of all in the magnets Fe and FeSn, at 1.7 and 2.6 times the measured."}, "notes": ["BoltzTraP2 interpolated the bands from 565 irreducible k-points. The sums over the Fermi surface are at 300 K, without spin–orbit coupling. The plasma frequency is Drude's, unscreened. All electrons are taken to have one mean free path λ, which isn't calculated. Correlations that make electrons heavier are left out.", "These are the figures of the magnetic order that is given, and can change much with that order.", "The remaining notes are on the crystal's structure and ground state.", "A non-collinear magnetic order, of which none was calculated, may be lower.", "r²SCAN can give a metal moments that are too large, or that the real one lacks, and can choose the wrong order.", "r²SCAN's large moments on Mn made several metals' volumes over 5% too large in our tests."], "caution": "The crystal's structure or ground state is in some doubt; see the notes after the results.", "structure": {"cell": {"a": 3.806, "b": 12.519, "c": 11.743}, "sites": [["La", "4c", 0, 0.167, 0.25], ["Mn", "4a", 0, 0, 0], ["Mn", "8f", 0, 0.1942, 0.5584], ["Mn", "8f", 0, 0.4445, 0.1431], ["P", "4c", 0, 0.8741, 0.25], ["P", "8f", 0, 0.3804, 0.5522]], "relaxed_in": "r²SCAN", "starting_structure": "a guess, made by putting other elements into another crystal's structure, and relaxing or resizing it with learned potentials"}, "values": {"plasma_frequency_eV": 1.53, "rms_fermi_velocity_1e5_m_per_s": 1.8, "resistivity_times_mean_free_path_1e-16_ohm_m2": 40.7, "lowest_plasma_frequency_eV": 1.18, "highest_plasma_frequency_eV": 1.92, "resistivity_times_mean_free_path_along_best_axis_1e-16_ohm_m2": 27.3, "resistivity_times_mean_free_path_along_worst_axis_1e-16_ohm_m2": 66.9}, "ground_state": {"method": "r²SCAN", "program": "dft", "energy_above_hull_meV_per_atom": 41, "magnetic_order": "antiferromagnetic", "kind_of_order_is_decided_in_this_method": false}, "notes_on_the_results": {"notes": ["The plasma frequency is 1.92 eV along a, 1.39 along b and 1.18 along c, with a root mean square of 1.53. On their own k-mesh, these sums have 0.43 states per eV and atom at the Fermi level.", "The resistivity times λ is 27.3 × 10⁻¹⁶ Ω m² along a, 45.0 along b and 66.9 along c, with a harmonic mean of 40.7.", "The remaining notes are on the crystal's structure and ground state.", "The magnetic order is undecided, since the lowest states are too close to rank with confidence.", "In its magnetic order, a distortion shifts atoms by up to 0.09 Å, which is averaged out in the structure that is given."]}, "run_times": {"this_property": ["r²SCAN single point with band energies, 6 runs (18 atoms, 324 k-points, spin-polarised): from 80 s (bands at 85 k-points) to 3.1 min (bands at 320 k-points) on 16 vCPUs (AMD EPYC), summing to 12 min.", "BoltzTraP2, band interpolation and Boltzmann transport, 3 runs (18 atoms, 14 bands): from 4 s (85 irreducible k-points) to 5 s (565 irreducible k-points) on 4 vCPUs (Intel Xeon), summing to 14 s.", "Together these used 3.3 vCPU-hours."]}}